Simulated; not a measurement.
{"formula": "Mg3Ni2Sn", "space_group": "Fd-3m", "property": "Bader charges", "method": {"name": "r²SCAN, with Bader's analysis of the density", "program": "our DFT code", "known_error": "In our tests on over 100 crystals, our DFT code's and VASP's mean charges of an element differed by 0.01 e in the median, and by about 0.3 e at most, in perchlorates, where our DFT code's match a calculation with all the electrons."}, "notes": ["A Bader charge is not an oxidation state: in a salt it's usually smaller, and in an alloy it also counts how the atoms share the space.", "Our own script averages the atoms' charges, and gives any maximum of the density on a bond between two like atoms of a non-metal or metalloid to those atoms.", "Electrons between the atoms, as in an electride, count as an atom's unless the density has a maximum there.", "The values leave out spin–orbit coupling."], "structure": {"origin_choice": 2, "cell": {"a": 11.759}, "sites": [["Mg", "48f", 0.4335, 0.125, 0.125], ["Ni", "32e", 0.2112, 0.2112, 0.2112], ["Sn", "16c", 0, 0, 0]], "relaxed_in": "r²SCAN", "starting_structure": "a guess, made by putting other elements into another crystal's structure, and relaxing or resizing it with learned potentials"}, "values": {"mean_charges_e": {"Mg": 1.43, "Ni": -1.9, "Sn": -0.5}, "mean_basin_volumes_Å3": {"Mg": 7.7, "Ni": 27.7, "Sn": 23.1}}, "ground_state": {"method": "r²SCAN", "program": "our DFT code", "energy_above_hull_meV_per_atom": 0, "magnetic_order": "none"}, "run_times": {"this_property": ["Our DFT code, r²SCAN single point with Bader charges (24 atoms, 6×6×6 k-mesh): 2.0 min on 4 vCPUs (Intel Xeon)."]}}